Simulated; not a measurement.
{"formula": "Au(AsF6)2", "space_group": "P-1", "property": "altermagnetism and spin splitting", "method": {"name": "r²SCAN+rVV10", "program": "dft", "known_error": "Its classing of a given order agreed with a second analysis for all 137 antiferromagnets in our tests, so it is as sure as the calculated order and structure."}, "notes": ["These values belong to the calculated collinear order, which may well not be the real one, and another order would have others.", "The values leave out spin–orbit coupling.", "The remaining notes are on the crystal's structure and ground state.", "Without a U, the gap in r²SCAN+rVV10 of a compound with moments on an open d shell can be several times too narrow.", "With spin–orbit coupling a gap in r²SCAN+rVV10 is usually too narrow, so it needn't be nearer the real one than the gap without.", "r²SCAN+rVV10 can choose the wrong magnetic order, or give one to a crystal that really has none."], "caution": "The crystal's structure or ground state is in some doubt; see the notes after the results.", "structure": {"cell": {"a": 5.063, "b": 5.093, "c": 8.303, "alpha": 76.29, "beta": 88.09, "gamma": 69.66}, "sites": [["Au", "1a", 0, 0, 0], ["As", "2i", 0.2457, 0.5325, 0.7307], ["F", "2i", 0.103, 0.2685, 0.2621], ["F", "2i", 0.1764, 0.2999, 0.6371], ["F", "2i", 0.2129, 0.2997, 0.9349], ["F", "2i", 0.2948, 0.7603, 0.5586], ["F", "2i", 0.3173, 0.744, 0.8645], ["F", "2i", 0.4003, 0.6683, 0.2375]], "relaxed_in": "r²SCAN+rVV10", "starting_structure": "a guess, made by putting other elements into another crystal's structure, and relaxing or resizing it with learned potentials"}, "values": {"is_altermagnet": false, "largest_spin_moment_within_a_sphere_μB": 0.61}, "ground_state": {"method": "r²SCAN+rVV10", "program": "dft", "energy_above_hull_meV_per_atom": 0, "magnetic_order": "antiferromagnetic"}, "notes_on_the_results": {"notes": ["In the calculated order, spins are opposed in all of the Au–Au pairs at 5.06 Å and in all at 5.09 Å. The real crystal's pattern can be another.", "It isn't an altermagnet, since a translation takes one spin's atoms to the other's, which makes the two spins' bands the same at every k-point. None of the orders that were searched is one.", "The remaining notes are on the crystal's structure and ground state.", "The ground state's band edges weren't searched for again with spin–orbit coupling, so its gap with that may be too wide."]}}